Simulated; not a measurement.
{"material": "Fm-3m La(111) on Fm-3m Cs₂SnCl₆(111)", "family": "metals on semiconductors and insulators", "design": {"substrate": "Cs2SnCl6", "film": "La Fm-3m", "fit": 1}, "method": "One abrupt interface between two stoichiometric slabs in vacuum, at 0 K, with the film strained to the substrate. Indices are on the axes of each space group's standard setting. Each crystal was relaxed beforehand in r²SCAN+rVV10 in VASP. The learned potential PET-MAD ranked its faces and endings, and with D3 chose the arrangement, and but for magnetic metals and some other magnets set the film's thinning and inner displacements and each slab's far face, which DFT holds as they are. r²SCAN+rVV10 in our DFT code (PAW, 480 eV, dipole correction) relaxed up to 6 Å on each side of the interface, and the same atoms of each slab alone, for up to three pairs of endings. The values are those of the pair with the highest work of separation less the cost of its two cuts, which is the potential's less what the bare slabs gain in DFT. Band edges are those of the unstrained bulk crystals in HSE06, plus any spin–orbit shift from r²SCAN in VASP, lined up by the atoms' potentials in each slab's middle, and followed to the interface along any field there.", "check_against_measurements": {"summary": "The barriers were compared with published measurements on 249 pairs, whatever face was measured and with a pair's two barriers related by its measured gap, and were 0.45 eV off for electrons and 0.53 for holes (root mean square), with the largest misses on wide gaps. Their differences between two substrates under one metal beat predicting none, though for electrons only narrowly without the gaps of over 5 eV, but those between two metals on one substrate didn't: they were 0.44 eV off against 0.38, though 70% of those measured at 0.2 eV or more had the right sign. The works were compared with those of 62 pairs, mostly from liquid drops on ceramics or glass and then raised by 28% (the median by which the solid metals' calculated surface energies exceed their liquids' measured surface tensions), and were 0.76 J/m² too high on average, most of all on nitrides, SiC and diamond, and their differences were worse than predicting none (1.04 against 0.54 J/m²). The dipole is unchecked. Where two metals' barriers were calculated to differ by 0.65 eV or more, the measured difference was typically a third of that, so a ranking of metals is the calculation's, and may not hold in real contacts. The 25 electron barriers that were calculated at 0.6 eV or less, with 1.5 eV or more for holes, were 0.5 eV too low on average. About a fifth of the library was added after this comparison: most of its magnets, ordered alloys and semimetals, every crystal of over 24 atoms, and those with Pr, Nd or a noble gas. Eleven electron barriers with those metals, seven of them Cr's, were then 0.77 eV off, or 0.43 without Cr on BN, which was 2.2 eV too low. Three more were stopped unfinished.", "properties": {"electron barrier": {"bar": "missed, with an error in a change of substrate of 0.63 eV, against a bar of 0.40 and 1.31 for predicting no change", "least_change_taken_as_resolved": "0.65 eV"}, "hole barrier": {"bar": "missed, with an error in a change of substrate of 0.80 eV, against a bar of 0.40 and 1.71 for predicting no change", "least_change_taken_as_resolved": "0.8 eV"}}, "failed": {"a barrier's change between two metals on one substrate": "an error of 0.44 eV, against a bar of 0.40 and 0.38 for predicting no change", "work of separation": "an error in a change of 1.04 J/m², against a bar of 0.45 and 0.54 for predicting no change"}}, "known_limit": "Against measurements of liquid metals on crystals with a gap, this method's works of separation did worse than predicting no change. They are those of ideal, clean faces, and can be many times the measured ones, above all on diamond, SiC and nitrides. Our DFT code often warns that a k-mesh, which is shifted off Γ, lacks the crystal's symmetry. For 107 bulk crystals with that warning, the HSE06 gaps were within 0.1 eV of VASP's. Its effect on the slabs is untested.", "warnings": ["Nothing tests how far the two crystals would react in time, or whether this interface could be grown. Other faces, endings or oxygen contents can give very different values."], "caution": "Some of these results are doubtful; see the notes after them.", "substrate": {"formula": "Cs2SnCl6", "space_group": "Fm-3m", "lattice_lengths_A": [10.288, 10.288, 10.288], "face": "(111)", "cells_in_the_ending": 1, "outer_planes_before_relaxing": "CsCl₃, Sn at 1.5 Å, CsCl₃ at 2.9 Å", "on_the_relaxed_bare_face": "each element's outermost atom lies at a depth of 0.0 Å for Cl, 0.0 Å for Cs and 1.4 Å for Sn", "hse06_gap_eV": 3.92, "r2scan_rvv10_gap_without_spin_orbit_coupling_eV": 3.06, "spin_orbit_coupling_included": true, "bare_ionisation_energy_eV": 7.65, "bare_electron_affinity_eV": 3.73}, "film": {"formula": "La", "space_group": "Fm-3m", "lattice_lengths_A": [5.255, 5.255, 5.255], "face": "(111)", "cells_in_the_ending": 1, "outer_planes_before_relaxing": "La, La at 3.0 Å", "note": "The lattice lengths are the unstrained crystal's, and the bare levels the strained film's.", "bare_work_function_eV": 3.36}, "fit": "4 cells of La(111) on 1 of Cs₂SnCl₆(111), with [1-10] along [10-1], in 45.8 Å² and 52 atoms; the film is strained by −2.1% and −2.1% in the plane and +2.8% along its normal", "values": {"electron_barrier_eV": -0.25, "hole_barrier_eV": 4.16, "work_of_separation_J_per_m2": 2.0, "shortest_distance_across_A": 2.94, "interface_dipole_eV": -0.13}, "standard_errors": {"electron_barrier_eV": 0.25, "hole_barrier_eV": 0.25, "interface_dipole_eV": 0.25}, "definitions": {"electron_barrier_eV": "The substrate's conduction edge less the Fermi level.", "hole_barrier_eV": "The Fermi level less the substrate's valence edge.", "work_of_separation_J_per_m2": "The energy to part the interface into two relaxed slabs, with the film still strained.", "shortest_distance_across_A": "The shortest distance between an atom of the substrate and one of the film.", "interface_dipole_eV": "How far joining raises the film's levels against the substrate's, from where a common vacuum level puts them.", "standard_errors": "Rough allowances for tied endings, a field in a slab, charge in r²SCAN's bands or a semimetal's gap on the k-mesh. They aren't statistical, and leave out the method's own error."}, "search": ["the learned potential PET-MAD, with D3's dispersion, relaxed 32 placings, and has a work of separation of 2.07 J/m² for this one", "Cs₂SnCl₆ ends, before relaxing and in one cell of its face, in CsCl₃, Sn at 1.5 Å, CsCl₃ at 2.9 Å"], "other_endings": [], "bonding": "shortest distance across 2.94 Å (La–Cl, the film's atom first); contacts within 1.17 times their covalent radii and 0.7 Å of both atoms' shortest: La–Cl 19.6 per nm² at 2.94–3.05 Å", "structure": {"cell_A": [[7.274, 0.0, 0.0], [-3.637, 6.3, 0.0], [0.0, 0.0, 48.0]], "symbols": "Cs Cl Cl Cl Sn Cl Cl Cl Cs Cs Cl Cl Cl Sn Cl Cl Cl Cs Cs Cl Cl Cl Sn Cl Cl Cl Cs Cs Cl Cl Cl Sn Cl Cl Cl Cs La La La La La La La La La La La La La La La La", "substrate_atoms": 36, "positions_from_the_learned_potential_A": [[-0.0, 4.2, 7.27], [5.53, 1.0, 7.29], [3.63, 4.29, 7.28], [1.73, 1.01, 7.28], [7.27, 0.0, 8.68], [-1.91, 5.3, 10.12], [-0.0, 2.0, 10.12], [1.91, 5.3, 10.12], [3.64, 2.1, 10.22], [-0.0, 0.0, 13.19], [1.9, 3.1, 13.26], [3.64, 0.1, 13.26], [5.37, 3.1, 13.26], [3.64, 2.1, 14.67], [5.37, 1.1, 16.09], [3.64, 4.1, 16.09], [1.9, 1.1, 16.09], [-0.0, 4.2, 16.16], [3.64, 2.1, 19.13], [-1.73, 5.2, 19.2], [-0.0, 2.2, 19.2], [1.73, 5.2, 19.2], [0.0, 4.2, 20.61], [1.73, 3.2, 22.03], [-0.0, 6.2, 22.03], [-1.73, 3.2, 22.03], [-0.0, 0.0, 22.1], [0.0, 4.2, 24.86], [5.48, 1.04, 25.36], [3.64, 4.23, 25.37], [1.79, 1.05, 25.37], [-0.0, 0.01, 26.78], [-1.84, 5.3, 29.73], [0.01, 2.07, 29.71], [1.83, 5.3, 29.73], [3.66, 2.1, 28.05], [3.62, 3.83, 40.73], [3.63, 1.73, 37.82], [5.44, 2.36, 34.65], [3.62, 4.26, 31.87], [-0.01, 3.83, 40.73], [-0.01, 1.73, 37.82], [1.8, 2.36, 34.64], [-0.01, 4.13, 31.73], [5.44, 0.68, 40.73], [1.81, 4.88, 37.82], [3.65, 5.55, 34.67], [5.48, 1.0, 31.91], [1.81, 0.68, 40.73], [-1.83, 4.88, 37.82], [0.01, 5.47, 34.56], [1.81, 1.01, 31.91]], "relaxed_positions_A": [[-0.0, 4.2, 7.27], [5.53, 1.0, 7.29], [3.63, 4.29, 7.28], [1.73, 1.01, 7.28], [7.27, 0.0, 8.68], [-1.91, 5.3, 10.12], [-0.0, 2.0, 10.12], [1.91, 5.3, 10.12], [3.64, 2.1, 10.22], [0.0, 0.0, 13.19], [1.9, 3.1, 13.26], [3.64, 0.1, 13.26], [5.37, 3.1, 13.26], [3.64, 2.1, 14.67], [5.37, 1.1, 16.09], [3.64, 4.1, 16.09], [1.9, 1.1, 16.09], [0.0, 4.2, 16.16], [3.64, 2.1, 19.13], [-1.73, 5.2, 19.2], [0.0, 2.2, 19.2], [1.73, 5.2, 19.2], [0.0, 4.2, 20.61], [1.73, 3.2, 22.03], [0.0, 6.2, 22.03], [-1.73, 3.2, 22.03], [0.0, 0.0, 22.1], [0.01, 4.18, 24.87], [5.5, 1.01, 25.23], [3.65, 4.21, 25.25], [1.8, 1.01, 25.23], [0.01, -0.02, 26.68], [-1.79, 5.24, 29.44], [0.01, 2.08, 29.46], [1.82, 5.22, 29.44], [3.66, 2.05, 27.89], [3.61, 3.95, 40.47], [3.61, 1.85, 37.56], [5.27, 2.62, 34.52], [3.63, 4.14, 31.58], [-0.03, 3.95, 40.47], [-0.03, 1.85, 37.56], [1.72, 2.6, 34.5], [-0.01, 4.13, 31.57], [5.43, 0.8, 40.47], [1.79, 5.0, 37.56], [3.61, 5.82, 34.62], [5.5, 0.95, 31.65], [1.79, 0.8, 40.47], [-1.85, 5.0, 37.56], [-0.0, 5.75, 34.48], [1.8, 0.96, 31.66]], "largest_force_eV_per_A": 0.071}, "notes_on_the_results": {"warnings": ["The Fermi level has reached r²SCAN's own conduction band, whose carriers hold it back, so the barriers are less sure. The edges are read just behind the relaxed atoms.", "A negative barrier's size isn't reliable, since the edges were corrected after the charge had settled, and the k-mesh misses the band's extremum. It means that there is little or no barrier, and that the other is about the gap.", "The joined cell has rearranged, moving an atom of Cl in Cs₂SnCl₆ by 1.5 Å, and another search could end elsewhere.", "The crystals have begun to react or mix, and the values include that. These atoms have lost at least half of their shortest bonds to their own crystal, and are bonded to the other: 3 Cl of Cs₂SnCl₆ (from Sn to La)."]}, "run_times": ["structure search with the learned potential PET-MAD and D3 (52 atoms): 103 s on 16 vCPUs (AMD EPYC).", "r²SCAN+rVV10 potentials and edges of a bulk crystal in our DFT code (9 atoms): 6 s on 16 vCPUs (AMD EPYC).", "HSE06 band edges of a bulk crystal in our DFT code (9 atoms): 10 s on 16 vCPUs (AMD EPYC).", "r²SCAN+rVV10 relaxation of a slab in our DFT code, 2 runs (36 to 52 atoms): 40 to 496 s each on 16 vCPUs (AMD EPYC).", "r²SCAN+rVV10 single point of a slab in our DFT code, 2 runs (36 to 52 atoms): 37 to 117 s each on 16 vCPUs (AMD EPYC).", "r²SCAN+rVV10 relaxation of a slab in our DFT code (16 atoms): 266 s on 16 vCPUs (AMD EPYC).", "r²SCAN+rVV10 single point of a slab in our DFT code (16 atoms): 80 s on 16 vCPUs (AMD EPYC)."]}